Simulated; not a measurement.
{"reaction": "SiH3N(CH3)2 + GeH2 → CH3N(CH3)SiH2GeH3", "what": "Insertion in the gas: GeH2 inserts into the Si–H bond.", "about": "One reaction of two uncharged molecules in the gas. The first is a precursor for atomic layer or chemical vapour deposition, a fragment of one or the product of its earlier exchanges, and the other a co-reactant, etchant, by-product or radical that it may meet. Such reactions run where doses overlap, and are only analogues of those on a surface. The reaction was listed by rule, so the same pair may react faster in another way, and its molecules may never have been made. Each is taken as a monomer, though some, such as BH3 and many of Al's, dimerise. Formulas show which atoms are joined, and no multiple bonds.", "method": {"program": "PySCF 2.15.1, in Gaussian basis sets with density fitting. Elements beyond Kr have scalar-relativistic core potentials, and lighter ones no relativity.", "search": "The learned potential OrbMol-v2 searched each molecule's shapes, conformers and spins. It sought the path from random guesses with the bonds half made, and by drawing the free molecules together, and followed each saddle down on both sides. Isomers of one complex are taken to interconvert freely.", "structures": "The lowest few forms of each molecule and the lowest path's saddles were relaxed in ωB97X-D3(BJ), in def2-TZVP with def2-SVP on C and H. So were that path's intermediates, and the reactants' complex and the deepest one where the potential binds them by over 34 kJ/mol, in one whole spin. That functional also gave the harmonic vibrations (by finite differences), the dipoles, the Mayer bond orders and the Hirshfeld charges, whose free atoms are spherical, spin-restricted Hartree–Fock ones.", "energies": "Single points on those structures in def2-TZVPD, with no counterpoise correction. ωB97M-V is the main method, and each molecule has the spin that is lowest in it. Open shells are unrestricted, and so is a singlet saddle, pair's complex or molecule with a partly filled d shell, where ωB97X-D3(BJ) finds that lower. Those states were tested for stability only in that functional, from which the others start. The d⁰ molecules of Cr, Ru and Os were tested too, unless a doubt says otherwise, but are taken as open shells only where all four functionals prefer that by 8 kJ/mol or more, since exact exchange favours it. Other singlet molecules are restricted and untested. r²SCAN has no exact exchange, and usually puts barriers too low. Spin–orbit coupling is left out, but for the levels of free O, OH and halogen atoms, which are from separate first-order PBE0 runs in our DFT code.", "CCSD(T)": "On restricted Hartree–Fock orbitals with a frozen core, in def2-TZVPP, plus MP2's change on going to def2-QZVPP. It isn't extrapolated to a complete basis. Transition metals' outer s and p shells, and the d shells of Ga to Br and In to I, are correlated in these valence bases with no counterpoise correction, which overbinds their saddles and complexes (by up to 26 kJ/mol, or 39%, in a few tests in MP2).", "thermal_terms": "Ideal gases at 1 bar, of rigid rotors with unscaled harmonic vibrations, each in one conformer. The entropy of modes under about 100 cm⁻¹ is damped by Grimme's formula. All the methods share these terms.", "rates": "Transition-state theory from the free reactants over each saddle, with Eckart's tunnelling. That is in series with their meeting, as hard spheres 5 Å across, and with the products' parting, by detailed balance with such a meeting (or for a single product, with its falling apart at kT/h). They're forward rates, in the limit of high pressure, with any complex in a steady state. An error of 10 kJ/mol changes one eightfold at 300 °C. The shared entropies' error can be tenfold too, and isn't in the spread."}, "known_errors": ["Against measurements on small molecules, ωB97M-V missed three of our five marks. Its reaction enthalpies are off by 7 kJ/mol on average (8%) in 27 cases with no transition metal, which passed, and by 20 (24%) in 14 with one, which missed. Its 16 rates of abstraction are off threefold on average, which passed. Its 12 other rates are off twentyfold, and their changes between like cases by 106%, which missed. The worst are its only two of transition metals: Ti(NMe2)4 with NH3 is ten million times too slow, for no known reason, and Fe(CO)4 with H2, which changes spin, 20,000 times too fast. Its 20 activation energies are off by 7 kJ/mol (42%), which missed. In that order CCSD(T), which lacks that Ti case, is off by 6%, 16%, elevenfold, eightfold and 21%. Four more cases have no calculated rate. Nearly all the rates are of silanes and germanes, and none is of Mo, W, Ru, Rh or Ir, nor of an exchange between centres, a silylation, an addition to an oxo or a transfer of O.", "In 47 random cases with a rate, most of them small, a separate search from other random starts gave one over ten times higher in 1 (2%), by 300,000 times, and over ten times lower in 2.", "DFT refines only the potential's lowest saddle for a stage, unless that fails. "], "molecules": {"SiH3N(CH3)2": {"spin": "singlet", "reacting_bonds": ["Si–H 1.49 Å, order 0.95"], "charges_e": ["Si +0.34"], "dipole_D": 1.06, "symmetry_number": 1}, "GeH2": {"spin": "singlet", "dipole_D": 0.05, "symmetry_number": 2}, "CH3N(CH3)SiH2GeH3": {"spin": "singlet", "reacting_bonds": ["Si–Ge 2.38 Å, order 0.94", "Ge–H 1.54 Å, order 0.96"], "charges_e": ["Si +0.28", "Ge +0.14"], "dipole_D": 1.23, "symmetry_number": 1}}, "the_parted_bond_in_the_product": "Si–H 3.27 Å, order 0.00", "reaction_enthalpy_at_298_K_kJ_mol": {"ωB97M-V": -164.6, "PW6B95-D3(BJ)": -169.4, "PBE0-D3(BJ)": -188.7, "r²SCAN-D4": -192.4, "CCSD(T)": -176.9, "range": "27.8 kJ/mol, 16% of their mean size", "signs": "agree"}, "of_which_zero_point_kJ_mol": 12.3, "reaction_entropy_at_298_K_J_mol_K": -154.6, "ωB97M-V_reaction_free_energy_at_1_bar_kJ_mol": {"100 °C": -106.3, "200 °C": -90.0, "300 °C": -73.9, "400 °C": -57.8}, "rates": {"°C": [100, 200, 300, 400], "log10_rate_constant_cm3_per_molecule_and_s": {"ωB97M-V": [-9.5, -9.6, -10.1, -10.6], "PW6B95-D3(BJ)": [-9.4, -9.4, -9.5, -9.8], "PBE0-D3(BJ)": [-9.4, -9.4, -9.4, -9.5], "r²SCAN-D4": [-9.4, -9.4, -9.4, -9.4], "CCSD(T)": [-9.4, -9.5, -10.0, -10.5], "range": [0.1, 0.2, 0.7, 1.2]}, "ωB97M-V_log10_chance_per_collision": [0.0, -0.2, -0.8, -1.3], "ωB97M-V_limited_at_300_°C_by": "a saddle", "ωB97M-V_tunnelling_factor_at_the_highest_saddle": [1.0, 1.0, 1.0, 1.0]}, "doubts": ["A single product has to lose its energy in collisions, so at a reactor's low pressure the rate can be far lower, or the product may fall apart in another way.", "Some of these results are doubtful; see the notes after them."], "notes_on_the_results": {"doubts": ["On the potential the singlet saddle's descent towards the products stops in a strained form, about 120 kJ/mol over them. The way between the two wasn't sought, so the barrier may be higher.", "In DFT the singlet path stops at an intermediate, and the rest of the way wasn't followed, so a higher saddle may have been missed.", "Its highest saddle lies below the free reactants in electronic energy, where transition-state theory overstates the rate. No barrier was sought on the way into the complex before it."]}, "run_times": ["search over shapes, conformers and spins, with the learned potential OrbMol-v2, 3 runs (3 to 16 atoms): 9 to 30 s each on 4 vCPUs (AMD EPYC, Intel Xeon).", "ωB97X-D3(BJ) relaxations and vibrations, and single points in four functionals, in PySCF, 2 runs (3 to 13 atoms): 19 to 245 s each on 4 vCPUs (AMD EPYC).", "ωB97X-D3(BJ) relaxations and vibrations, and single points in four functionals, in PySCF (16 atoms): 712 s on 8 vCPUs (AMD EPYC).", "search for a reaction's path, with the learned potential OrbMol-v2, 2 runs (16 atoms): 307 to 459 s each on 16 vCPUs (AMD EPYC, Intel Xeon).", "ωB97X-D3(BJ) saddle search and vibrations, and single points in four functionals, in PySCF (16 atoms): 1,415 s on 8 vCPUs (AMD EPYC).", "ωB97X-D3(BJ) relaxation of a complex, its vibrations, and single points in four functionals, in PySCF (16 atoms): 805 s on 8 vCPUs (AMD EPYC).", "CCSD(T) in a triple-zeta basis, and MP2 in that and a quadruple-zeta one, in PySCF, 2 runs (16 atoms): 1,048 to 1,270 s each on 16 vCPUs (AMD EPYC).", "CCSD(T) in a triple-zeta basis, and MP2 in that and a quadruple-zeta one, in PySCF (13 atoms): 349 s on 8 vCPUs (AMD EPYC).", "CCSD(T) in a triple-zeta basis, and MP2 in that and a quadruple-zeta one, in PySCF (3 atoms): 7 s on 4 vCPUs (AMD EPYC)."]}